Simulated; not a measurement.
{"formula": "Ti11Sb5", "space_group": "I422", "property": "plasma frequency and Fermi velocity", "method": {"name": "r²SCAN", "program": "The DFT code and BoltzTraP2 26.3.1", "known_error": "In our tests on 28 metals, its plasma frequencies missed the measured ones by 13% in the median and were mostly too high, most of all in the magnets Fe and FeSn, at 1.7 and 2.6 times the measured."}, "notes": ["BoltzTraP2 interpolated the bands from 110 irreducible k-points. The sums over the Fermi surface are at 300 K, without spin–orbit coupling. The plasma frequency is Drude's, unscreened. All electrons are taken to have one mean free path λ, which isn't calculated. Correlations that make electrons heavier are left out."], "values": {"plasma_frequency_eV": 2.12, "rms_fermi_velocity_1e5_m_per_s": 1.89, "resistivity_times_mean_free_path_1e-16_ohm_m2": 22.0, "lowest_plasma_frequency_eV": 1.52, "highest_plasma_frequency_eV": 2.97, "resistivity_times_mean_free_path_along_best_axis_1e-16_ohm_m2": 12.2, "resistivity_times_mean_free_path_along_worst_axis_1e-16_ohm_m2": 36.6}, "structure": {"cell": {"a": 10.51, "c": 5.332}, "sites": [["Ti", "2a", 0, 0, 0], ["Ti", "4c", 0, 0.5, 0], ["Ti", "16k", 0.0771, 0.2225, 0.7654], ["Sb", "2b", 0, 0, 0.5], ["Sb", "8j", 0.3372, 0.8372, 0.25]], "relaxed_in": "r²SCAN", "starting_structure": "a guess, made by putting other elements into another crystal's structure, and relaxing or resizing it with learned potentials"}, "ground_state": {"method": "r²SCAN", "program": "dft", "energy_above_hull_meV_per_atom": 20, "magnetic_order": "none"}, "notes_on_the_results": {"notes": ["The plasma frequency is 1.52 eV in the ab plane and 2.97 along c, with a root mean square of 2.12. On their own k-mesh, these sums have 0.89 states per eV and atom at the Fermi level.", "The resistivity times λ is 36.6 × 10⁻¹⁶ Ω m² in the ab plane and 12.2 along c, with a harmonic mean of 22.0."]}, "run_times": {"this_property": ["r²SCAN single point with band energies, 3 runs (16 atoms, 160 k-points): from 17 s (bands at 42 k-points) to 63 s (bands at 320 k-points) on 16 vCPUs (AMD EPYC), summing to 1.8 min.", "BoltzTraP2, band interpolation and Boltzmann transport, 2 runs (16 atoms, 10 bands): 3 s (42 irreducible k-points) and 3 s (110 irreducible k-points) on 4 vCPUs (AMD EPYC).", "Together these used 29 vCPU-minutes."]}}